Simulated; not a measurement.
{"formula": "Fr2NbOCl5", "space_group": "I4mm", "property": "effective masses", "method": {"name": "r²SCAN+rVV10 without spin–orbit coupling or phonons, as the bare bands' conductivity masses, averaged over each edge's carriers at 300 K", "program": "The DFT code and BoltzTraP2 26.3.1"}, "notes": ["A carrier's mass is the harmonic mean over directions.", "The distance to the next band is the least at one k-point, among the states within 0.1 eV of the edge.", "Spin–orbit coupling on its heavy atoms can change the masses markedly.", "Coordinates of k are in the reciprocal axes of the conventional cell.", "The remaining notes are on the crystal's structure and ground state.", "Nearly all the compounds of Fr from which the hull is built are copies of like elements' compounds, so a missing competing phase is likelier than usual.", "The gap of a halide in r²SCAN+rVV10 is typically 25 to 35% too narrow, by our tests."], "caution": "Some of these results are doubtful; see the notes after them.", "values": {"electron_mass_mₑ": 2.1, "electron_masses_by_direction_mₑ": {"in the ab plane": 1.5, "along c": 11}, "electron_density_of_states_mass_mₑ": 2.6, "effective_density_of_conduction_states_at_300_K_per_cm3": 1e+20, "conduction_bottom_at": "zone-boundary point k = (0, 0, 1)", "distance_to_the_next_conduction_band_eV": 1.5, "hole_mass_mₑ": 3.2, "hole_masses_by_direction_mₑ": {"in the ab plane": 2.9, "along c": 3.9}, "hole_density_of_states_mass_mₑ": 5.8, "effective_density_of_valence_states_at_300_K_per_cm3": 3.5e+20, "valence_top_at": "Γ", "distance_to_the_next_valence_band_eV": 0.0}, "structure": {"cell": {"a": 7.086, "c": 10.805}, "sites": [["Fr", "4b", 0, 0.5, 0], ["Nb", "2a", 0, 0, 0.2305], ["O", "2a", 0, 0, 0.0712], ["Cl", "2a", 0, 0, 0.4763], ["Cl", "8c", 0.2407, 0.2407, 0.251]], "relaxed_in": "r²SCAN+rVV10", "starting_structure": "a guess, made by putting other elements into another crystal's structure, with its cell estimated from like compounds, by learned potentials and a fit to DFT's volumes"}, "ground_state": {"method": "r²SCAN+rVV10", "program": "dft", "energy_above_hull_meV_per_atom": 0, "magnetic_order": "none"}, "notes_on_the_results": {"notes": ["Two bands meet at the valence top, to within 5 meV."], "on_the_method": {"known_error": "We have no test on bands as narrow as its holes', whose masses depend strongly on the functional, and whose real carriers often hop as small polarons, while in our tests the electrons' masses of 12 semiconductors were 8% off HSE06's."}}, "run_times": {"this_property": ["r²SCAN+rVV10 single point with band energies (9 atoms, 75 k-points, bands at 27 k-points): 67 s on 4 vCPUs (Intel Xeon).", "r²SCAN+rVV10 single point with band energies, 4 runs (9 atoms, 75 k-points): from 26 s (bands at 145 k-points) to 70 s (bands at 320 k-points) on 16 vCPUs (Intel Xeon), summing to 3.2 min.", "BoltzTraP2, band interpolation and Boltzmann transport (9 atoms, 5 bands, 327 irreducible k-points): 5 s on 4 vCPUs (Intel Xeon).", "Together these used 55 vCPU-minutes."]}}